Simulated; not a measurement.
{"material": "Pm-3m K₃OI(110) on Fm-3m CaF₂(110)", "family": "junctions of semiconductors and insulators", "design": {"substrate": "CaF2", "film": "K3OI", "fit": 1}, "method": "One abrupt interface between two stoichiometric slabs in vacuum, at 0 K, with the film strained to the substrate. Indices are on the axes of each space group's standard setting. Each crystal was relaxed beforehand in r²SCAN+rVV10 in VASP. The learned potential PET-MAD ranked its faces and endings, and with D3 chose the arrangement, and but for magnetic metals and some other magnets set the film's thinning and inner displacements and each slab's far face, which DFT holds as they are. r²SCAN+rVV10 in our DFT code (PAW, 480 eV, dipole correction) relaxed up to 6 Å on each side of the interface, and the same atoms of each slab alone, for up to three pairs of endings. The values are those of the pair with the highest work of separation less the cost of its two cuts, which is the potential's less what the bare slabs gain in DFT. Band edges are those of the unstrained bulk crystals in HSE06, plus any spin–orbit shift from r²SCAN in VASP, lined up by the atoms' potentials in each slab's middle, and followed to the interface along any field there.", "check_against_measurements": {"summary": "The valence offsets were compared with published measurements on 103 pairs, whatever face was measured, and the conduction offsets on 40, many of them derived from measured gaps. They were 0.91 and 0.93 eV off (root mean square). Half of the valence offsets were within 0.38 eV, but 19 missed by over 1 eV, and the worst by 3.9 eV. Sorted afterwards, those with a face that is said to be made neutral by a partly filled plane, or with a warning of a field, did no better than predicting no change, and those with a gap of over 6 eV were about 1.2 eV off. The work and the dipole are unchecked. About a fifth of the library was added after this comparison: most of its magnets, ordered alloys and semimetals, every crystal of over 24 atoms, and those with Pr, Nd or a noble gas.", "properties": {"valence offset": {"bar": "missed, with a mean error in a change of 0.92 eV, against a bar of 0.35 and 1.76 for predicting no change", "least_change_taken_as_resolved": "0.95 eV"}, "conduction offset": {"bar": "missed, with a mean error in a change of 0.70 eV, against a bar of 0.35 and 1.42 for predicting no change", "least_change_taken_as_resolved": "0.95 eV"}}}, "known_limit": "Our DFT code often warns that a k-mesh, which is shifted off Γ, lacks the crystal's symmetry. For 107 bulk crystals with that warning, the HSE06 gaps were within 0.1 eV of VASP's. Its effect on the slabs is untested.", "warnings": ["Nothing tests how far the two crystals would react in time, or whether this interface could be grown. Other faces, endings or oxygen contents can give very different values."], "caution": "Some of these results are doubtful; see the notes after them.", "substrate": {"formula": "CaF2", "space_group": "Fm-3m", "lattice_lengths_A": [5.427, 5.427, 5.427], "face": "(110)", "cells_in_the_ending": 1, "outer_planes_before_relaxing": "CaF₂, CaF₂ at 1.9 Å", "on_the_relaxed_bare_face": "each element's outermost atom lies at a depth of 0.0 Å for F and 0.2 Å for Ca", "hse06_gap_eV": 9.49, "r2scan_rvv10_gap_without_spin_orbit_coupling_eV": 7.94, "spin_orbit_coupling_included": false, "bare_ionisation_energy_eV": 8.78, "bare_electron_affinity_eV": -0.71}, "film": {"formula": "K3OI", "space_group": "Pm-3m", "lattice_lengths_A": [5.258, 5.258, 5.258], "face": "(110)", "cells_in_the_ending": 1, "outer_planes_before_relaxing": "K, KOI at 1.9 Å (the cut goes through a plane of K₂, and leaves it partly filled, with K)", "on_the_relaxed_bare_face": "each element's outermost atom lies at a depth of 0.0 Å for K, 1.5 Å for I and 1.6 Å for O", "note": "The lattice lengths are the unstrained crystal's, and the bare levels the strained film's.", "hse06_gap_eV": 2.36, "r2scan_rvv10_gap_without_spin_orbit_coupling_eV": 1.57, "spin_orbit_coupling_included": true, "bare_ionisation_energy_eV": 2.21, "bare_electron_affinity_eV": -0.15}, "fit": "1 cell of K₃OI(110) on 2 of CaF₂(110), with [001] along [001], in 41.6 Å² and 85 atoms; the film is strained by +3.2% and +3.2% in the plane and −1.7% along its normal", "values": {"valence_offset_eV": 6.25, "conduction_offset_eV": -0.89, "work_of_separation_J_per_m2": 0.36, "shortest_distance_across_A": 2.58, "interface_dipole_eV": -0.33, "alignment": "straddling (type I), with the lower conduction edge in K₃OI and the higher valence edge in K₃OI"}, "standard_errors": {}, "definitions": {"valence_offset_eV": "The film's valence edge less the substrate's.", "conduction_offset_eV": "The film's conduction edge less the substrate's.", "work_of_separation_J_per_m2": "The energy to part the interface into two relaxed slabs, with the film still strained.", "shortest_distance_across_A": "The shortest distance between an atom of the substrate and one of the film.", "interface_dipole_eV": "How far joining raises the film's levels against the substrate's, from where a common vacuum level puts them."}, "search": ["the learned potential PET-MAD, with D3's dispersion, relaxed 32 placings, and has a work of separation of 0.59 J/m² for this one", "CaF₂ ends, before relaxing and in one cell of its face, in CaF₂, CaF₂ at 1.9 Å", "K₃OI ends, before relaxing and in one cell of its face, in K, KOI at 1.9 Å (the cut goes through a plane of K₂, and leaves it partly filled, with K)"], "other_endings": [], "bonding": "shortest distance across 2.58 Å (K–F, the film's atom first); contacts within 1.17 times their covalent radii and 0.7 Å of both atoms' shortest: K–F 4.8 per nm² at 2.58 Å, I–Ca 2.4 per nm² at 3.48 Å, K–Ca 2.4 per nm² at 4.02 Å", "structure": {"cell_A": [[0.0, 5.427, 0.0], [-7.675, 0.0, 0.0], [0.0, 0.0, 50.4]], "symbols": "Ca F F Ca F F Ca F F Ca F F Ca F F Ca F F Ca F F Ca F F Ca F F Ca F F Ca F F Ca F F Ca F F Ca F F Ca F F Ca F F Ca F F Ca F F Ca F F Ca F F K K O I K K K O I K K K O I K K K O I K K K O I K", "substrate_atoms": 60, "positions_from_the_learned_potential_A": [[-1.92, 2.71, 6.88], [-3.83, 4.0, 6.7], [-3.83, 1.43, 6.69], [-3.84, 5.43, 8.55], [-1.92, 1.35, 8.65], [-1.92, 4.08, 8.65], [-1.92, 2.71, 10.57], [-3.84, 4.07, 10.54], [-3.84, 1.35, 10.54], [-3.84, 0.0, 12.47], [-1.92, 1.36, 12.47], [-1.92, 4.07, 12.47], [-1.92, 2.71, 14.39], [-3.84, 4.07, 14.39], [-3.84, 1.36, 14.39], [-3.84, 0.0, 16.3], [-1.92, 1.36, 16.3], [-1.92, 4.07, 16.3], [-1.92, 2.71, 18.22], [-3.84, 4.07, 18.22], [-3.84, 1.36, 18.22], [-3.84, 0.0, 20.08], [-1.91, 1.36, 20.18], [-1.91, 4.07, 20.18], [-1.91, 2.72, 22.08], [-3.82, 4.06, 22.05], [-3.82, 1.37, 22.05], [-3.87, 0.0, 23.78], [-1.93, 1.29, 24.09], [-1.94, 4.14, 24.09], [-5.75, 2.71, 6.88], [-7.67, 4.0, 6.7], [-7.67, 1.43, 6.69], [-7.67, 5.43, 8.55], [-5.75, 1.35, 8.65], [-5.75, 4.08, 8.65], [-5.76, 2.71, 10.57], [-7.67, 4.07, 10.54], [-7.67, 1.35, 10.54], [0.0, 0.0, 12.47], [-5.76, 1.36, 12.47], [-5.76, 4.07, 12.47], [-5.76, 2.71, 14.39], [0.0, 4.07, 14.39], [-7.67, 1.36, 14.39], [-7.67, 0.0, 16.3], [-5.76, 1.36, 16.3], [-5.76, 4.07, 16.3], [-5.76, 2.71, 18.22], [-7.67, 4.07, 18.22], [0.0, 1.36, 18.22], [-7.67, 0.0, 20.1], [-5.76, 1.36, 20.19], [-5.76, 4.07, 20.19], [-5.76, 2.71, 22.12], [-0.01, 4.06, 22.1], [-0.01, 1.36, 22.09], [-7.62, 0.0, 23.86], [-5.74, 1.3, 24.03], [-5.74, 4.12, 24.03], [-1.56, 2.7, 43.71], [-3.76, 5.42, 42.2], [-3.37, 2.7, 42.13], [-7.54, 5.41, 42.21], [-5.51, 2.7, 40.61], [-1.61, 2.7, 40.23], [-7.26, 5.42, 38.58], [-7.25, 2.7, 38.58], [-3.42, 5.41, 38.59], [-1.5, 2.7, 36.76], [-5.33, 2.7, 36.76], [-3.43, 5.42, 34.93], [-3.41, 2.7, 34.93], [-7.26, 5.41, 34.93], [-5.33, 2.7, 33.1], [-1.49, 2.7, 33.1], [-7.24, 5.41, 31.24], [-7.25, 2.7, 31.33], [-3.45, 5.41, 31.37], [-1.6, 2.69, 29.61], [-5.53, 2.71, 29.19], [-3.67, 5.41, 27.66], [-3.38, 2.7, 27.85], [-7.45, 5.42, 27.57], [-1.56, 2.7, 26.14]], "relaxed_positions_A": [[-1.92, 2.71, 6.88], [-3.83, 4.0, 6.7], [-3.83, 1.43, 6.69], [-3.84, 5.43, 8.55], [-1.92, 1.35, 8.65], [-1.92, 4.08, 8.65], [-1.92, 2.71, 10.57], [-3.84, 4.07, 10.54], [-3.84, 1.35, 10.54], [-3.84, 0.0, 12.47], [-1.92, 1.36, 12.47], [-1.92, 4.07, 12.47], [-1.92, 2.71, 14.39], [-3.84, 4.07, 14.39], [-3.84, 1.36, 14.39], [-3.84, 0.0, 16.3], [-1.92, 1.36, 16.3], [-1.92, 4.07, 16.3], [-1.92, 2.71, 18.22], [-3.84, 4.07, 18.22], [-3.84, 1.36, 18.22], [-3.84, -0.0, 20.1], [-1.91, 1.36, 20.14], [-1.91, 4.07, 20.14], [-1.91, 2.71, 22.1], [-3.82, 4.06, 22.01], [-3.82, 1.36, 22.01], [-3.87, -0.0, 23.79], [-1.93, 1.29, 24.0], [-1.93, 4.13, 24.0], [-5.75, 2.71, 6.88], [-7.67, 4.0, 6.7], [-7.67, 1.43, 6.69], [-7.67, 5.43, 8.55], [-5.75, 1.35, 8.65], [-5.75, 4.08, 8.65], [-5.76, 2.71, 10.57], [-7.67, 4.07, 10.54], [-7.67, 1.35, 10.54], [0.0, 0.0, 12.47], [-5.76, 1.36, 12.47], [-5.76, 4.07, 12.47], [-5.76, 2.71, 14.39], [0.0, 4.07, 14.39], [-7.67, 1.36, 14.39], [-7.67, 0.0, 16.3], [-5.76, 1.36, 16.3], [-5.76, 4.07, 16.3], [-5.76, 2.71, 18.22], [-7.67, 4.07, 18.22], [0.0, 1.36, 18.22], [-7.67, -0.0, 20.12], [-5.76, 1.36, 20.14], [-5.76, 4.07, 20.14], [-5.76, 2.71, 22.11], [-0.01, 4.07, 22.05], [-0.01, 1.36, 22.05], [-7.62, -0.0, 23.88], [-5.74, 1.3, 23.92], [-5.74, 4.13, 23.92], [-1.56, 2.69, 43.69], [-3.75, 5.41, 42.18], [-3.37, 2.7, 42.12], [-7.53, 5.41, 42.2], [-5.51, 2.7, 40.6], [-1.6, 2.69, 40.22], [-7.26, 5.41, 38.57], [-7.25, 2.7, 38.57], [-3.42, 5.41, 38.57], [-1.49, 2.7, 36.74], [-5.33, 2.69, 36.74], [-3.42, 5.41, 34.91], [-3.41, 2.7, 34.91], [-7.26, 5.41, 34.91], [-5.33, 2.7, 33.08], [-1.49, 2.69, 33.08], [-7.22, 5.41, 31.26], [-7.25, 2.7, 31.25], [-3.45, 5.41, 31.33], [-1.65, 2.7, 29.64], [-5.6, 2.7, 29.15], [-3.67, 5.41, 27.81], [-3.4, 2.7, 27.83], [-7.46, 5.42, 27.36], [-1.65, 2.71, 26.14]], "largest_force_eV_per_A": 0.055}, "notes_on_the_results": {"warnings": ["K₃OI's bare levels, and so the dipole, are those of its partly filled plane, and may be far from a real surface's. So may the line-up, where the crystals hardly bond."]}, "run_times": ["structure search with the learned potential PET-MAD and D3 (85 atoms): 169 s on 16 vCPUs (AMD EPYC).", "r²SCAN+rVV10 potentials and edges of a bulk crystal in our DFT code, 2 runs (3 to 5 atoms): 9 s each on 16 vCPUs (AMD EPYC, Intel Xeon).", "HSE06 band edges of a bulk crystal in our DFT code, 2 runs (3 to 5 atoms): 5 to 16 s each on 16 vCPUs (Intel Xeon).", "r²SCAN+rVV10 relaxation of a slab in our DFT code (85 atoms): 485 s on 16 vCPUs (Intel Xeon).", "r²SCAN+rVV10 single point of a slab in our DFT code, 3 runs (25 to 85 atoms): 23 to 114 s each on 16 vCPUs (Intel Xeon).", "r²SCAN+rVV10 relaxation of a slab in our DFT code, 2 runs (25 to 60 atoms): 49 to 52 s each on 16 vCPUs (Intel Xeon)."]}